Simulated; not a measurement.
{"series": "Wet etching by HF with H₃O⁺, with 3 further water molecules: MF₂(H₂O)–OM(OH)₂(H₂O)", "what_changes": "the element M", "about": "These values are gathered from the members' own records, and the series may have further members that aren't given here. A pair of members is compared in the methods that have both. The methods disagree on it if two put it in opposite orders, each by more than any stated margin, and it's otherwise too close to tell if one is within that margin. Signs are counted likewise. A percentage is null where the mean size is within the margin. Agreement between methods doesn't show that they're right.", "quantities": [{"quantity": "the free-energy barrier at 25 °C, in kJ/mol, as the largest rise from the separate reactants, their complex or an intermediate", "methods_and_checks": ["Each cluster is a free molecule, whose name gives the bond that breaks after a dash, or as atoms 1 and 2 of its SMILES, and one step's rate isn't a film's etch rate. The functionals' values are def2-TZVPD single points by PySCF 2.15.1, in SMD water unless another continuum is named, on B3LYP-D4's structures, which a learned potential proposed, and with B3LYP-D4's vibrations. Any CCSD(T) is Psi4 1.11's DLPNO, with MP2's correction to the basis limit and ωB97M-V's solvation. The separate reactants are the cluster alone, and the etchant with its waters, each at 1 mol/L but for water, which is pure. Every method's barrier is along the path whose top is the lowest found by ωB97M-V, though it may start from a minimum beside that path, and every method's highest free energy is on that same path, which needn't be the lowest by the other methods. These calculations missed their check against measurements. ωB97M-V's barriers are 13 kJ/mol (17%) off on average for molecules in water, and order 49 of 53 clearly different pairs rightly, but its differences are about as far off as the measured ones are large. Against films' etch rates it's 27 kJ/mol (30%) off for Si, Ge and their compounds, and 44 (54%) too low for metals' oxides. It orders only 24 of 35 clear pairs of films rightly, and wrongly makes nitride faster than silica in dilute HF, and Ge slower than Si in H₂O₂.", "A metal starts with at most four neighbours here, fewer than it has in many solids, and so may react far more easily than its film. Its levels include its uptake of water, which is taken to be fast, so they aren't like for like with a nonmetal's. It can take up only the case's own few waters, which it shares with any second metal, so it may still have too few.", "The etchant's parts start together, and the cost of bringing them together from a dilute bath is left out."], "members": [{"member": "AlF₂(H₂O)–OAl(OH)₂(H₂O)", "note": "Binding first. Its zero leaves out the coming together of HF and H₃O⁺ from a dilute bath, whose free energy is +21 kJ/mol by ωB97M-V at 1 mol/L, from three waters round each. The cluster's form has OH(Al) and OH(Al)(Al) in place of the named form's O(Al)(Al) and OH₂(Al), since none was found that is clearly lower by ωB97M-V.", "PBE0-D3(BJ)": 31.3, "r²SCAN-D4": 42.0, "LC-ωPBE-D3(BJ)": 40.6, "ωB97M-V in C-PCM": 44.0}, {"member": "GaF₂(H₂O)–OGa(OH)₂(H₂O)", "note": "Binding first. Its zero leaves out the coming together of HF and H₃O⁺ from a dilute bath, whose free energy is +21 kJ/mol by ωB97M-V at 1 mol/L, from three waters round each. The cluster's form has OH(Ga) and OH(Ga)(Ga) in place of the named form's O(Ga)(Ga) and OH₂(Ga), since none was found that is clearly lower by ωB97M-V.", "ωB97M-V": 47.9, "r²SCAN-D4": 45.9, "LC-ωPBE-D3(BJ)": 46.4}, {"member": "InF₂(H₂O)–OIn(OH)₂(H₂O)", "note": "Binding first. Its zero leaves out the coming together of HF and H₃O⁺ from a dilute bath, whose free energy is +21 kJ/mol by ωB97M-V at 1 mol/L, from three waters round each. The cluster's form has OH(In) and OH(In)(In) in place of the named form's O(In)(In) and OH₂(In), since none was found that is clearly lower by ωB97M-V.", "ωB97M-V": 48.7, "r²SCAN-D4": 49.0, "LC-ωPBE-D3(BJ)": 53.6, "ωB97M-V in C-PCM": 41.6}, {"member": "ScF₂(H₂O)–OSc(OH)₂(H₂O)", "note": "Binding first. Its zero leaves out the coming together of HF and H₃O⁺ from a dilute bath, whose free energy is +21 kJ/mol by ωB97M-V at 1 mol/L, from three waters round each. The cluster's form has OH(Sc) and OH(Sc)(Sc) in place of the named form's O(Sc)(Sc) and OH₂(Sc), since none was found that is clearly lower by ωB97M-V.", "ωB97M-V": 51.0, "PBE0-D3(BJ)": 38.8, "r²SCAN-D4": 43.7, "LC-ωPBE-D3(BJ)": 43.7, "ωB97M-V in C-PCM": 51.6}, {"member": "YF₂(H₂O)–OY(OH)₂(H₂O)", "note": "Binding first. Its zero leaves out the coming together of HF and H₃O⁺ from a dilute bath, whose free energy is +21 kJ/mol by ωB97M-V at 1 mol/L, from three waters round each. The cluster's form has OH(Y) and OH(Y)(Y) in place of the named form's O(Y)(Y) and OH₂(Y), since none was found that is clearly lower by ωB97M-V.", "ωB97M-V": 47.5, "PBE0-D3(BJ)": 39.7, "r²SCAN-D4": 44.1, "LC-ωPBE-D3(BJ)": 42.8, "ωB97M-V in C-PCM": 40.2}]}, {"quantity": "the path's highest free energy above the separate reactants at 25 °C, in kJ/mol", "methods_and_checks": ["Each cluster is a free molecule, whose name gives the bond that breaks after a dash, or as atoms 1 and 2 of its SMILES, and one step's rate isn't a film's etch rate. The functionals' values are def2-TZVPD single points by PySCF 2.15.1, in SMD water unless another continuum is named, on B3LYP-D4's structures, which a learned potential proposed, and with B3LYP-D4's vibrations. Any CCSD(T) is Psi4 1.11's DLPNO, with MP2's correction to the basis limit and ωB97M-V's solvation. The separate reactants are the cluster alone, and the etchant with its waters, each at 1 mol/L but for water, which is pure. Every method's barrier is along the path whose top is the lowest found by ωB97M-V, though it may start from a minimum beside that path, and every method's highest free energy is on that same path, which needn't be the lowest by the other methods. These calculations missed their check against measurements. ωB97M-V's barriers are 13 kJ/mol (17%) off on average for molecules in water, and order 49 of 53 clearly different pairs rightly, but its differences are about as far off as the measured ones are large. Against films' etch rates it's 27 kJ/mol (30%) off for Si, Ge and their compounds, and 44 (54%) too low for metals' oxides. It orders only 24 of 35 clear pairs of films rightly, and wrongly makes nitride faster than silica in dilute HF, and Ge slower than Si in H₂O₂.", "A metal starts with at most four neighbours here, fewer than it has in many solids, and so may react far more easily than its film. Its levels include its uptake of water, which is taken to be fast, so they aren't like for like with a nonmetal's. It can take up only the case's own few waters, which it shares with any second metal, so it may still have too few.", "The etchant's parts start together, and the cost of bringing them together from a dilute bath is left out."], "members": [{"member": "AlF₂(H₂O)–OAl(OH)₂(H₂O)", "ωB97M-V": -59.9, "PBE0-D3(BJ)": -42.0, "r²SCAN-D4": -59.5, "LC-ωPBE-D3(BJ)": -53.2, "ωB97M-V in C-PCM": -63.2}, {"member": "GaF₂(H₂O)–OGa(OH)₂(H₂O)", "ωB97M-V": -36.1, "r²SCAN-D4": -36.2, "LC-ωPBE-D3(BJ)": -13.5}, {"member": "InF₂(H₂O)–OIn(OH)₂(H₂O)", "ωB97M-V": -112.3, "r²SCAN-D4": -110.2, "LC-ωPBE-D3(BJ)": -89.4, "ωB97M-V in C-PCM": -135.2}, {"member": "ScF₂(H₂O)–OSc(OH)₂(H₂O)", "ωB97M-V": -142.9, "PBE0-D3(BJ)": -113.2, "r²SCAN-D4": -129.0, "LC-ωPBE-D3(BJ)": -127.2, "ωB97M-V in C-PCM": -167.8}, {"member": "YF₂(H₂O)–OY(OH)₂(H₂O)", "ωB97M-V": -182.5, "PBE0-D3(BJ)": -146.7, "r²SCAN-D4": -166.5, "LC-ωPBE-D3(BJ)": -168.0, "ωB97M-V in C-PCM": -227.2}]}]}